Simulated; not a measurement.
{"series": "Adsorption of OH on amorphous Al₂O₃", "what_changes": "how the surface is ended", "about": "These values are gathered from the members' own records, and the series may have further members that aren't given here. A pair of members is compared in the methods that have both. The methods disagree on it if two put it in opposite orders, each by more than any stated margin, and it's otherwise too close to tell if one is within that margin. Signs are counted likewise. A percentage is null where the mean size is within the margin. Agreement between methods doesn't show that they're right.", "quantities": [{"quantity": "adsorption energy, in eV", "methods_and_checks": ["Plane-wave PAW DFT, with one adsorbate in a periodic slab's cell. A learned potential proposed the poses, r²SCAN+rVV10 relaxed the best, and the other functionals took its lowest structure, which they relaxed again on metals and left as it was elsewhere, so another form may be lower in them. Each value is for the lowest structure found in which the adsorbate stays whole, counted from the clean slab and the free adsorbate, and is negative for binding. A member that reacted in every start, or in effect in its lowest structure, is missing. Reactions weren't searched for and no barrier was calculated, so a member with no remark on a lower product may be only metastable too. Members can also differ in their cell, as each one's coverage shows, and unlike surfaces in their slab's thickness and in how fully they're ended."], "members": [{"member": "bare amorphous Al₂O₃", "note": "0.9 per nm²; O bonded to the surface's Al at 1.84 Å, with 1 Al–O bond of the slab opened; its class is unchecked against measurements. ", "r²SCAN+rVV10": -2.26, "rev-vdW-DF2": -2.33, "RPBE-D3": -1.98, "HSE06-D3": -1.96, "ωB97M-V": -1.92}, {"member": "amorphous Al₂O₃ with 7.2 F per nm²", "note": "0.9 per nm²; O bonded to the surface's Al at 1.83 Å, hydrogen-bonded, reaching below the outermost atoms; counted from a metastable form of the clean slab; its class is unchecked against measurements", "r²SCAN+rVV10": -2.11, "rev-vdW-DF2": -2.17, "RPBE-D3": -1.74, "HSE06-D3": -1.82, "ωB97M-V": -1.63}, {"member": "amorphous Al₂O₃ with 7.2 OH per nm²", "note": "0.9 per nm²; O bonded to the surface's Al at 1.88 Å; counted from a metastable form of the clean slab; the search also met a lower product of a reaction, at -1.53 eV in r²SCAN+rVV10; its class is unchecked against measurements", "r²SCAN+rVV10": -1.1, "rev-vdW-DF2": -1.29, "RPBE-D3": -1.09, "HSE06-D3": -0.78, "ωB97M-V": -0.7}], "agreement": {"margin": 0.05, "all methods": {"on_each_member's_sign": {"agree": 3, "disagree": 0}, "on_each_pair's_order": {"agree": 3, "disagree": 0}}, "rev-vdW-DF2 against r²SCAN+rVV10": {"on_each_member's_sign": {"agree": 3, "disagree": 0}, "on_each_pair's_order": {"agree": 3, "disagree": 0}, "mean_difference": -0.107, "mean_absolute_difference_as_percent_of_the_mean_size": 5.9, "mean_absolute_difference_in_changes_between_members_as_percent_of_their_mean_size": 11.2}, "RPBE-D3 against r²SCAN+rVV10": {"on_each_member's_sign": {"agree": 3, "disagree": 0}, "on_each_pair's_order": {"agree": 3, "disagree": 0}, "mean_difference": 0.22, "mean_absolute_difference_as_percent_of_the_mean_size": 12.1, "mean_absolute_difference_in_changes_between_members_as_percent_of_their_mean_size": 31.0}, "HSE06-D3 against r²SCAN+rVV10": {"on_each_member's_sign": {"agree": 3, "disagree": 0}, "on_each_pair's_order": {"agree": 3, "disagree": 0}, "mean_difference": 0.303, "mean_absolute_difference_as_percent_of_the_mean_size": 16.6, "mean_absolute_difference_in_changes_between_members_as_percent_of_their_mean_size": 2.6}, "ωB97M-V against r²SCAN+rVV10": {"on_each_member's_sign": {"agree": 3, "disagree": 0}, "on_each_pair's_order": {"agree": 3, "disagree": 0}, "mean_difference": 0.407, "mean_absolute_difference_as_percent_of_the_mean_size": 22.3, "mean_absolute_difference_in_changes_between_members_as_percent_of_their_mean_size": 12.1}}}]}